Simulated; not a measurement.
{"material": "amorphous As₄₄Se₅₆", "family": "chalcogenide glasses", "design": {"Ge": 0, "As": 44, "Sb": 0, "Si": 0, "Ga": 0, "chalcogens": {"Se": 100}}, "nominal_atomic_percent": {"As": 44, "Se": 56.0}, "method": "One small cell of this glass, which a learned potential quenched from the melt. r²SCAN-D3 in the DFT code relaxed the atoms without spin, in a cell whose volume the potential had set, and HSE06 was run on the result. A gap lies between a cell's highest filled and lowest empty levels at Γ. The gap without tail states leaves about four orbitals per hundred atoms out of each band. The formation energy is from the elements' crystals, with no correction. The quench is many orders of magnitude faster than any real melt's, and the glass has no hydrogen or pores, so a deposited film may be denser or lighter. This composition may crystallise or unmix when it is really melted. In tests r²SCAN-D3 lowered the potential's resting cells by 20 to 75 meV/atom, so the potential's structures are approximate.", "check_against_measurements": "None of these values has been checked against measurements.", "atoms_in_the_cell": {"As": 36, "Se": 46}, "shows_crystalline_order": false, "formation_energy_ev_per_atom": -0.032, "r2scan_gap_ev": 1.126, "r2scan_gap_without_tail_states_ev": 1.657, "hse06_gap_ev": 1.542, "hse06_gap_without_tail_states_ev": 2.142, "relaxation": {"converged": true, "steps": 33, "energy_change_ev": -1.955, "largest_force_left_ev_per_angstrom": 0.038}, "structure_from_the_learned_potential": {"cubic_cell_side_angstrom": 13.523, "positions_angstrom": {"As": [[11.095, 3.848, 5.326], [4.095, 2.453, 3.647], [12.957, 2.468, 8.585], [9.7, 9.35, 0.274], [11.233, 13.27, 10.352], [11.378, 4.944, 10.204], [12.343, 6.732, 3.114], [0.057, 12.444, 4.032], [2.283, 0.521, 11.697], [11.962, 9.622, 1.383], [10.922, 0.087, 6.744], [7.909, 7.882, 10.187], [3.011, 10.381, 10.739], [1.5, 5.528, 9.408], [12.199, 0.997, 3.607], [1.36, 6.986, 3.135], [0.834, 3.56, 2.084], [6.317, 4.854, 5.436], [3.497, 6.69, 6.204], [13.24, 11.006, 12.004], [8.741, 9.591, 7.503], [5.265, 7.993, 12.4], [7.932, 6.295, 0.926], [7.963, 6.039, 6.999], [3.992, 3.237, 0.409], [11.675, 10.786, 4.559], [7.433, 5.025, 12.309], [9.411, 3.077, 0.8], [6.311, 10.137, 1.681], [6.537, 1.835, 3.532], [4.769, 1.058, 11.527], [3.621, 9.5, 3.961], [4.001, 1.005, 8.468], [12.75, 12.118, 7.681], [9.453, 12.988, 0.213], [4.141, 12.747, 4.687]], "Se": [[5.159, 8.038, 1.307], [7.257, 2.816, 13.233], [6.567, 6.274, 8.942], [9.825, 12.204, 5.137], [12.36, 11.945, 1.157], [1.823, 5.47, 4.93], [4.404, 2.867, 9.967], [10.064, 6.966, 0.031], [7.013, 13.069, 13.389], [9.932, 7.958, 8.857], [0.758, 10.155, 9.913], [13.182, 2.667, 5.073], [0.967, 12.896, 6.213], [4.462, 4.598, 6.966], [5.083, 5.568, 12.115], [1.163, 3.888, 7.667], [13.227, 8.819, 13.038], [4.333, 10.68, 5.94], [6.666, 10.79, 12.891], [2.285, 7.459, 8.137], [1.866, 0.204, 9.357], [1.266, 9.034, 4.4], [7.056, 9.929, 9.209], [7.602, 8.146, 5.9], [5.379, 13.038, 9.765], [12.948, 3.252, 10.864], [1.752, 3.976, 13.401], [9.332, 1.035, 2.06], [10.02, 1.031, 12.012], [10.969, 11.0, 11.108], [9.506, 13.202, 8.632], [13.324, 1.435, 1.52], [2.713, 11.859, 12.664], [10.94, 3.737, 7.981], [11.733, 6.152, 5.386], [12.247, 9.985, 6.746], [6.478, 13.019, 4.1], [7.166, 2.62, 5.722], [3.346, 11.563, 2.712], [8.555, 9.441, 2.387], [4.47, 4.501, 2.42], [12.88, 6.659, 9.491], [3.636, 1.167, 1.669], [8.633, 4.612, 2.511], [12.292, 4.76, 1.732], [2.916, 8.342, 12.027]]}}, "structure_relaxed_by_dft": {"cubic_cell_side_angstrom": 13.523, "positions_angstrom": {"As": [[11.486, 3.697, 5.049], [4.101, 2.662, 4.146], [13.203, 2.475, 8.73], [9.884, 9.255, 0.248], [10.748, 0.213, 9.983], [11.298, 5.253, 9.532], [12.331, 6.77, 3.308], [0.054, 12.262, 3.964], [2.972, 0.386, 12.219], [12.164, 9.484, 1.17], [10.728, 0.107, 6.409], [7.635, 7.857, 10.245], [3.022, 10.159, 10.838], [1.486, 5.611, 9.615], [12.288, 0.891, 3.666], [1.352, 7.054, 3.422], [0.894, 3.467, 2.348], [6.988, 5.207, 5.228], [3.58, 6.665, 6.198], [13.176, 11.33, 11.612], [8.724, 9.859, 7.772], [4.985, 7.915, 12.568], [8.011, 6.313, 0.518], [8.427, 6.215, 7.051], [3.922, 3.341, 0.724], [11.68, 10.662, 4.481], [7.18, 4.878, 12.08], [9.225, 3.118, 0.322], [6.546, 9.753, 1.969], [6.467, 1.954, 3.728], [5.152, 0.349, 10.94], [3.697, 9.518, 4.066], [3.046, 1.023, 8.565], [12.516, 12.275, 7.603], [9.573, 13.083, 13.304], [4.164, 12.761, 4.855]], "Se": [[5.049, 7.903, 1.463], [6.884, 2.802, 13.241], [6.765, 6.132, 8.758], [9.786, 12.085, 4.825], [11.953, 11.815, 1.352], [1.605, 5.641, 5.354], [4.613, 2.395, 9.785], [10.029, 6.928, 12.901], [7.381, 12.682, 0.713], [9.806, 8.307, 9.297], [0.907, 10.376, 9.724], [13.517, 2.357, 5.184], [0.897, 12.632, 6.233], [4.894, 4.631, 6.359], [4.831, 5.56, 12.115], [1.564, 3.818, 7.995], [12.957, 9.099, 12.414], [4.476, 10.693, 6.045], [6.626, 10.64, 13.284], [3.075, 7.07, 8.543], [1.426, 0.672, 10.387], [1.341, 9.153, 4.595], [6.731, 9.841, 9.221], [8.096, 8.344, 5.972], [4.414, 12.605, 9.035], [12.604, 3.606, 10.765], [1.658, 4.105, 0.164], [9.488, 1.155, 1.647], [8.989, 1.043, 11.4], [10.921, 11.414, 10.676], [9.144, 13.421, 8.229], [13.416, 1.45, 1.57], [2.736, 11.599, 12.781], [11.116, 3.501, 7.692], [11.806, 6.018, 5.539], [11.966, 10.098, 6.811], [6.504, 13.273, 4.743], [7.739, 2.972, 5.571], [3.688, 11.568, 2.786], [8.839, 8.905, 2.348], [4.408, 4.611, 2.762], [12.997, 6.79, 8.936], [3.576, 1.352, 2.094], [8.706, 4.676, 2.11], [12.206, 4.575, 2.291], [2.611, 8.224, 12.314]]}}, "run_times": ["a learned potential's quench at 0.5 K/ps in LAMMPS, 4 melts to a run, 4 runs (400 atoms): 6,730 to 6,791 s each on 4 vCPUs (AMD EPYC).", "a learned potential's quench of 6 small cells in LAMMPS (82 atoms): 247 s on 4 vCPUs (AMD EPYC).", "r²SCAN-D3 relaxation, 6 runs (81 to 82 atoms): 128 to 366 s each on 16 vCPUs (AMD EPYC, Intel Xeon).", "r²SCAN-D3 single point, 6 runs (81 to 82 atoms): 9 to 23 s each on 16 vCPUs (AMD EPYC, Intel Xeon).", "HSE06 single point, 6 runs (81 to 82 atoms): 33 to 43 s each on 16 vCPUs (AMD EPYC)."]}